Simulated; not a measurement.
{"formula": "Zn2AlCr3S8", "space_group": "R-3m", "property": "effective masses", "method": {"name": "r²SCAN without spin–orbit coupling or phonons, as the bare bands' conductivity masses, averaged over each edge's carriers at 300 K", "program": "The DFT code and BoltzTraP2 26.3.1", "known_error": "We have no test on magnets, whose masses depend strongly on the functional."}, "notes": ["A carrier's mass is the harmonic mean over directions.", "The distance to the next band is the least at one k-point, among the states within 0.1 eV of the edge.", "Spin–orbit coupling splits a degenerate valence top, and can make the holes' density-of-states mass lighter.", "The moments are held in their order, which a real crystal may have lost at 300 K. Another order, even of nearly the same energy, can halve or double a heavy mass.", "The remaining notes are on the crystal's structure and ground state.", "r²SCAN can choose the wrong magnetic order, or give one to a crystal that really has none."], "caution": "The crystal's structure or ground state is in some doubt; see the notes after the results.", "values": {"electron_mass_mₑ": 0.79, "electron_masses_by_direction_mₑ": {"in the ab plane": 0.65, "along c": 1.4}, "electron_density_of_states_mass_mₑ": 0.76, "effective_density_of_conduction_states_at_300_K_per_cm3": 1.7e+19, "distance_to_the_next_conduction_band_of_its_spin_eV": 0.32, "hole_mass_mₑ": 2.3, "hole_masses_by_direction_mₑ": {"in the ab plane": 2.3, "along c": 2.1}, "hole_density_of_states_mass_mₑ": 4.1, "effective_density_of_valence_states_at_300_K_per_cm3": 2.1e+20, "distance_to_the_next_valence_band_of_its_spin_eV": 0.0}, "structure": {"cell": {"a": 7.076, "c": 17.315}, "sites": [["Zn", "6c", 0, 0, 0.3756], ["Al", "3a", 0, 0, 0], ["Cr", "9d", 0.5, 0, 0.5], ["S", "6c", 0, 0, 0.2407], ["S", "18h", 0.1538, 0.8462, 0.0863]], "relaxed_in": "r²SCAN", "starting_structure": "a guess, made by putting other elements into another crystal's structure, and relaxing or resizing it with learned potentials"}, "ground_state": {"method": "r²SCAN", "program": "dft", "energy_above_hull_meV_per_atom": 0, "magnetic_order": "antiferromagnetic"}, "notes_on_the_results": {"notes": ["Two bands of one spin meet at the valence top.", "The magnetic cell is twice as large as the crystal's primitive cell. That folds the bands, so the next band can be the same one, brought from another wavevector.", "The remaining notes are on the crystal's structure and ground state.", "Without a U, the gap in r²SCAN of a compound with moments on an open d shell can be several times too narrow."]}, "run_times": {"this_property": ["r²SCAN single point with band energies, 6 runs (28 atoms, 98 k-points, spin-polarised): from 20 s (bands at 16 k-points) to 3.0 min (bands at 251 k-points) on 16 vCPUs (AMD EPYC), summing to 9.2 min.", "BoltzTraP2, band interpolation and Boltzmann transport (28 atoms, 22 bands, 434 irreducible k-points): 10 s on 4 vCPUs (AMD EPYC).", "Together these used 2.5 vCPU-hours."]}}